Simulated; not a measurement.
{"series": "Core-level shifts of the host's atoms around a guest on a site of In in In₀.₅Ga₀.₅As, with In and Ga in alternate (001) planes (the real alloy is mostly random)", "what_changes": "the guest and the charge, and with them at times the shape or the kind of site", "about": "These values are gathered from the members' own records, and the series may have further members that aren't given here. A pair of members is compared in the methods that have both. The methods disagree on it if two put it in opposite orders, each by more than any stated margin, and it's otherwise too close to tell if one is within that margin. Signs are counted likewise. A percentage is null where the mean size is within the margin. Agreement between methods doesn't show that they're right.", "quantities": [{"quantity": "the As 3d shift of any As that is bonded to H, or else of the defect's own As, or else of the one whose bonds it changes most, or if our count of bonds finds none, of the one within 5.5 Å that has the largest initial-state shift, against its own site in the perfect crystal (or, if it's on none, the mean of the sites), in eV", "methods_and_checks": ["Each is a ΔSCF shift in VASP, with a whole core hole, on r²SCAN's structure in a cell of 216 sites, and is positive for a higher binding energy. A small v is a vacancy. This method missed its lab check: r²SCAN's shifts of hosts' atoms were a mean 56% off those measured for the same bonds at surfaces, at interfaces and in films, mostly too large at charged defects and too small at neutral ones, and its shifts of guests were 89% off. That of Si–H in silicon had the wrong sign, and no metal's line was checked. This PAW file for As freezes the shallow 3d shell that holds the hole, which can put its shifts off, above all beside O or F. With one k-point, atoms that should be alike beside a deep defect in silicon can differ in their places and shifts, and the most shifted of them is the one given. This host's narrow gap probably gives it the same error."], "members": [{"member": "Si_In(+1)", "note": "The As is on or near a site of its own, 2.4 Å from the nearest part of the defect, and has 1 Si at 2.41 Å, 2 Ga at 2.55 Å and 1 In at 2.67 Å.", "r²SCAN": 0.61, "HSE06": 0.62, "PBEsol": 0.55}, {"member": "Sn_In(+1)", "note": "The As is on or near a site of its own, 2.6 Å from the nearest part of the defect, and has 2 Ga at 2.52 Å, 1 Sn at 2.62 Å and 1 In at 2.65 Å.", "r²SCAN": 0.51, "HSE06": 0.52, "PBEsol": 0.46}], "agreement": {"margin": 0.1, "all methods": {"on_each_member's_sign": {"agree": 2, "disagree": 0}, "on_each_pair's_order": {"agree": 0, "disagree": 0, "too_close_to_tell": 1}}, "HSE06 against r²SCAN": {"on_each_member's_sign": {"agree": 2, "disagree": 0}, "on_each_pair's_order": {"agree": 0, "disagree": 0, "too_close_to_tell": 1}, "mean_difference": 0.01, "mean_absolute_difference_as_percent_of_the_mean_size": 1.8, "mean_absolute_difference_in_changes_between_members_as_percent_of_their_mean_size": null}, "PBEsol against r²SCAN": {"on_each_member's_sign": {"agree": 2, "disagree": 0}, "on_each_pair's_order": {"agree": 0, "disagree": 0, "too_close_to_tell": 1}, "mean_difference": -0.055, "mean_absolute_difference_as_percent_of_the_mean_size": 9.8, "mean_absolute_difference_in_changes_between_members_as_percent_of_their_mean_size": null}}}, {"quantity": "the Ga 2p shift of the defect's own Ga, or else of the one whose bonds it changes most, or if our count of bonds finds none, of the one within 5.5 Å that has the largest initial-state shift, against its own site in the perfect crystal (or, if it's on none, the mean of the sites), in eV", "methods_and_checks": ["Each is a ΔSCF shift in VASP, with a whole core hole, on r²SCAN's structure in a cell of 216 sites, and is positive for a higher binding energy. A small v is a vacancy. This method missed its lab check: r²SCAN's shifts of hosts' atoms were a mean 56% off those measured for the same bonds at surfaces, at interfaces and in films, mostly too large at charged defects and too small at neutral ones, and its shifts of guests were 89% off. That of Si–H in silicon had the wrong sign, and no metal's line was checked. With one k-point, atoms that should be alike beside a deep defect in silicon can differ in their places and shifts, and the most shifted of them is the one given. This host's narrow gap probably gives it the same error."], "members": [{"member": "Si_In(+1)", "note": "The Ga is on or near a site of its own, 4.1 Å from the nearest part of the defect, and has 4 As at 2.46 to 2.55 Å. It was chosen for its initial-state shift.", "r²SCAN": 0.26, "HSE06": 0.27, "PBEsol": 0.24}, {"member": "Sn_In(+1)", "note": "The Ga is on or near a site of its own, 4.2 Å from the nearest part of the defect, and has 4 As at 2.47 to 2.52 Å. It was chosen for its initial-state shift.", "r²SCAN": 0.25, "HSE06": 0.25, "PBEsol": 0.23}], "agreement": {"margin": 0.1, "all methods": {"on_each_member's_sign": {"agree": 2, "disagree": 0}, "on_each_pair's_order": {"agree": 0, "disagree": 0, "too_close_to_tell": 1}}, "HSE06 against r²SCAN": {"on_each_member's_sign": {"agree": 2, "disagree": 0}, "on_each_pair's_order": {"agree": 0, "disagree": 0, "too_close_to_tell": 1}, "mean_difference": 0.005, "mean_absolute_difference_as_percent_of_the_mean_size": 2.0, "mean_absolute_difference_in_changes_between_members_as_percent_of_their_mean_size": null}, "PBEsol against r²SCAN": {"on_each_member's_sign": {"agree": 2, "disagree": 0}, "on_each_pair's_order": {"agree": 0, "disagree": 0, "too_close_to_tell": 1}, "mean_difference": -0.02, "mean_absolute_difference_as_percent_of_the_mean_size": 7.8, "mean_absolute_difference_in_changes_between_members_as_percent_of_their_mean_size": null}}}]}